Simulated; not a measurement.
{"formula": "CaB2S3O13", "space_group": "P2_1/m", "property": "elastic stiffness", "method": {"name": "r²SCAN, from the stresses under strains of about 1% with the atoms relaxed, at 0 K", "program": "dft", "known_error": "In our tests of r²SCAN on semiconductors and insulators without moments, the bulk modulus was typically 6% from the measured one (167 crystals), and the shear modulus 4%, mostly too high (57)."}, "notes": ["The constants are the independent ones, in Voigt's notation, with x along a and y in the plane of a and b.", "The first three moduli are a polycrystal's, as Hill's means of Reuss's and Voigt's bounds, and they give the sound speeds and the Debye temperature. The hydrostatic bulk modulus is a single crystal's, in the limit of zero pressure. The minimum conductivity is Cahill's estimate of what vibrations alone would carry in the same solid fully disordered, at high temperature, and isn't the crystal's.", "An elastically stable crystal can still have unstable vibrations.", "The remaining notes are on the crystal's structure and ground state.", "The gap in r²SCAN is typically 20 to 30% too narrow, by our tests."], "values": {"bulk_modulus_GPa": 43.9, "shear_modulus_GPa": 32.1, "young_modulus_GPa": 77.4, "poisson_ratio": 0.21, "elastically_stable": true, "elastic_constants_GPa": {"C11": 135, "C12": 17.8, "C13": 8.0, "C22": 111, "C23": 30.0, "C33": 84.1, "C44": 33.0, "C55": 26.9, "C66": 26.0, "C15": 16.4, "C25": 12.4, "C35": 16.5, "C46": 11.1}, "density_g_per_cm3": 2.83, "hydrostatic_bulk_modulus_GPa": 38.8, "bulk_modulus_bounds_GPa": [38.8, 49.1], "shear_modulus_bounds_GPa": [28.7, 35.5], "universal_anisotropy_index": 1.5, "bulk_over_shear_modulus": 1.37, "young_moduli_along_x_y_z_GPa": [123, 97.9, 69.1], "linear_compressibilities_along_x_y_z_per_TPa": [7.7, 6.21, 11.9], "longitudinal_sound_speed_km_per_s": 5.54, "transverse_sound_speed_km_per_s": 3.37, "mean_sound_speed_km_per_s": 3.72, "debye_temperature_K": 493, "minimum_lattice_thermal_conductivity_W_per_m_K": 1.4}, "structure": {"cell": {"a": 4.422, "b": 11.811, "c": 8.576, "beta": 106.45}, "sites": [["Ca", "2e", 0.2092, 0.25, 0.0853], ["B", "4f", 0.1314, 0.1449, 0.6682], ["S", "2e", 0.7895, 0.25, 0.399], ["S", "4f", 0.2931, 0.556, 0.1908], ["O", "2e", 0.1374, 0.25, 0.7479], ["O", "2e", 0.46, 0.25, 0.3888], ["O", "2e", 0.8328, 0.25, 0.2377], ["O", "4f", -0.0042, 0.0526, 0.7457], ["O", "4f", 0.0461, 0.6475, 0.5075], ["O", "4f", 0.2428, 0.6335, 0.0559], ["O", "4f", 0.3585, 0.0587, 0.1558], ["O", "4f", 0.4485, 0.1011, 0.6648]], "relaxed_in": "r²SCAN", "starting_structure": "a guess, made by putting other elements into another crystal's structure, and relaxing or resizing it with learned potentials"}, "ground_state": {"method": "r²SCAN", "program": "dft", "energy_above_hull_meV_per_atom": 0, "magnetic_order": "none"}, "run_times": {"this_property": ["r²SCAN relaxation in a fixed cell for the elastic constants, 9 runs (38 atoms, 48 k-points): from 17 s (2 steps) to 43 s (7 steps) on 16 vCPUs (AMD EPYC), summing to 5.0 min."]}}